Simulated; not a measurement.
{"formula": "AgTiF5", "space_group": "C2/c", "property": "elastic stiffness", "method": {"name": "r²SCAN, from the stresses under strains of about 1% with the atoms relaxed, at 0 K", "program": "dft", "known_error": "In our tests of r²SCAN on semiconductors and insulators without moments, the bulk modulus was typically 6% from the measured one (167 crystals), and the shear modulus 4%, mostly too high (57)."}, "notes": ["The constants are the independent ones, in Voigt's notation, with x along a and y in the plane of a and b.", "The remaining notes are on the crystal's structure and ground state.", "r²SCAN puts Cu's and Ag's filled d levels too high, so such a compound's gap is typically 1 to 2 eV too narrow, and can close."], "caution": "Some of these results are doubtful; see the notes after them.", "values": {"bulk_modulus_GPa": null, "shear_modulus_GPa": null, "young_modulus_GPa": null, "poisson_ratio": null, "elastically_stable": null, "elastic_constants_GPa": {"C11": 52.3, "C12": -7.3, "C13": 24.1, "C22": 50.3, "C23": -15.2, "C33": 90.2, "C44": 0.4, "C55": 22.7, "C66": 3.1, "C15": -6.5, "C25": 15.8, "C35": -10.8, "C46": -0.1}, "density_g_per_cm3": 3.93}, "structure": {"cell": {"a": 7.769, "b": 8.137, "c": 7.632, "beta": 118.66}, "sites": [["Ag", "4a", 0, 0, 0], ["Ti", "4b", 0, 0.5, 0], ["F", "4e", 0, 0.448, 0.25], ["F", "8f", 0.0355, 0.2823, 0.9668], ["F", "8f", 0.2299, 0.0298, 0.362]], "relaxed_in": "r²SCAN", "starting_structure": "a guess, made by putting other elements into another crystal's structure, and relaxing or resizing it with learned potentials"}, "ground_state": {"method": "r²SCAN", "program": "dft", "energy_above_hull_meV_per_atom": 3, "magnetic_order": "none"}, "notes_on_the_results": {"notes": ["Hill's mean would give a bulk modulus of 19.8 GPa and a shear modulus of 9.9 GPa. Those may be far off, and don't count as results, since a strain in the proportions ε₄ = 1, ε₆ = 0.1 costs too little to tell whether the crystal is mechanically stable."]}, "run_times": {"this_property": ["r²SCAN relaxation in a fixed cell for the elastic constants, 9 runs (14 atoms, 100 k-points): from 7 s (4 steps) to 29 s (5 steps) on 16 vCPUs, summing to 3.2 min."]}}